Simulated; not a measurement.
{"formula": "InW4Se8", "space_group": "F-43m", "property": "effective masses", "method": {"name": "r²SCAN without spin–orbit coupling or phonons, as the bare bands' conductivity masses, averaged over each edge's carriers at 300 K", "program": "The DFT code and BoltzTraP2 26.3.1"}, "notes": ["The distance to the next band is the least at one k-point, among the states within 0.1 eV of the edge.", "The masses are averaged over magnetic domains.", "A density-of-states mass is that of one band with both spins which would hold as many carriers.", "Spin–orbit coupling on its heavy atoms can change the masses markedly.", "The moments are held in their order, which a real crystal may have lost at 300 K. Another order, even of nearly the same energy, can halve or double a heavy mass.", "The remaining notes are on the crystal's structure and ground state.", "With spin–orbit coupling a gap in r²SCAN is usually too narrow, so it needn't be nearer the real one than the gap without.", "r²SCAN can choose the wrong magnetic order, or give one to a crystal that really has none."], "caution": "Some of these results are doubtful; see the notes after them.", "structure": {"cell": {"a": 10.37}, "sites": [["In", "4a", 0, 0, 0], ["W", "16e", 0.4015, 0.4015, 0.4015], ["Se", "16e", 0.1413, 0.1413, 0.1413], ["Se", "16e", 0.6349, 0.6349, 0.6349]], "relaxed_in": "r²SCAN", "starting_structure": "a guess, made by putting other elements into a known structure and scaling its cell"}, "values": {"electron_mass_mₑ": 7.7, "electron_density_of_states_mass_mₑ": 3.5, "effective_density_of_conduction_states_at_300_K_per_cm3": 1.6e+20, "conduction_bottom_at": "L", "distance_to_the_next_conduction_band_of_its_spin_eV": 0.72, "distance_to_the_conduction_bottom_of_the_other_spin_eV": 0.75, "hole_mass_mₑ": 9.3, "hole_density_of_states_mass_mₑ": 8.0, "effective_density_of_valence_states_at_300_K_per_cm3": 5.7e+20, "valence_top_at": "L", "distance_to_the_next_valence_band_of_its_spin_eV": 0.0, "distance_to_the_valence_top_of_the_other_spin_eV": 0.09}, "ground_state": {"method": "r²SCAN", "program": "dft", "energy_above_hull_meV_per_atom": 100, "magnetic_order": "ferromagnetic", "kind_of_order_is_decided_in_this_method": false}, "notes_on_the_results": {"notes": ["The gap of these bands, 0.42 eV, is well under HSE06's, 0.91, but HSE06 can overstate the gaps of such compounds, so either may be the nearer.", "The real crystal may be a metal, without these band edges.", "The remaining notes are on the crystal's structure and ground state.", "The magnetic order is undecided, since the lowest states are too close to rank with confidence.", "A distortion to a lower symmetry strains the crystal by up to 1.4% and shifts atoms by up to 0.07 Å, which is averaged out in the structure that is given.", "In r²SCAN, a gap as narrow as this crystal's is often half the real one, or less."], "on_the_method": {"known_error": "We have no test on magnets or on bands as narrow as its electrons' and holes', whose masses depend strongly on the functional, and whose real carriers often hop as small polarons."}}, "run_times": {"this_property": ["r²SCAN single point with band energies, 5 runs (13 atoms, 5×5×5 k-mesh, spin-polarised): from 15 s (bands at 11 k-points) to 2.3 min (bands at 320 k-points) on 16 vCPUs (Intel Xeon), summing to 6.0 min.", "BoltzTraP2, band interpolation and Boltzmann transport (13 atoms, 6 bands, 176 irreducible k-points): 5 s on 4 vCPUs (Intel Xeon).", "Together these used 97 vCPU-minutes."]}}